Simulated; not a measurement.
{"material": "P4/mbm YB₄(110) on P6₃mc AlN(10-10)", "family": "metals on semiconductors and insulators", "design": {"substrate": "AlN", "film": "YB4", "fit": 1}, "method": "One abrupt interface between two stoichiometric slabs in vacuum, at 0 K, with the film strained to the substrate. Indices are on the axes of each space group's standard setting. Each crystal was relaxed beforehand in r²SCAN+rVV10 in VASP. The learned potential PET-MAD ranked its faces and endings, and with D3 chose the arrangement, and but for magnetic metals and some other magnets set the film's thinning and inner displacements and each slab's far face, which DFT holds as they are. r²SCAN+rVV10 in our DFT code (PAW, 480 eV, dipole correction) relaxed up to 6 Å on each side of the interface, and the same atoms of each slab alone, for up to three pairs of endings. The values are those of the pair with the highest work of separation less the cost of its two cuts, which is the potential's less what the bare slabs gain in DFT. Band edges are those of the unstrained bulk crystals in HSE06, plus any spin–orbit shift from r²SCAN in VASP, lined up by the atoms' potentials in each slab's middle, and followed to the interface along any field there.", "check_against_measurements": {"summary": "The barriers were compared with published measurements on 249 pairs, whatever face was measured and with a pair's two barriers related by its measured gap, and were 0.45 eV off for electrons and 0.53 for holes (root mean square), with the largest misses on wide gaps. Their differences between two substrates under one metal beat predicting none, though for electrons only narrowly without the gaps of over 5 eV, but those between two metals on one substrate didn't: they were 0.44 eV off against 0.38, though 70% of those measured at 0.2 eV or more had the right sign. The works were compared with those of 62 pairs, mostly from liquid drops on ceramics or glass and then raised by 28% (the median by which the solid metals' calculated surface energies exceed their liquids' measured surface tensions), and were 0.76 J/m² too high on average, most of all on nitrides, SiC and diamond, and their differences were worse than predicting none (1.04 against 0.54 J/m²). The dipole is unchecked. Where two metals' barriers were calculated to differ by 0.65 eV or more, the measured difference was typically a third of that, so a ranking of metals is the calculation's, and may not hold in real contacts. The 25 electron barriers that were calculated at 0.6 eV or less, with 1.5 eV or more for holes, were 0.5 eV too low on average. About a fifth of the library was added after this comparison: most of its magnets, ordered alloys and semimetals, every crystal of over 24 atoms, and those with Pr, Nd or a noble gas. Eleven electron barriers with those metals, seven of them Cr's, were then 0.77 eV off, or 0.43 without Cr on BN, which was 2.2 eV too low. Three more were stopped unfinished.", "properties": {"electron barrier": {"bar": "missed, with an error in a change of substrate of 0.63 eV, against a bar of 0.40 and 1.31 for predicting no change", "least_change_taken_as_resolved": "0.65 eV"}, "hole barrier": {"bar": "missed, with an error in a change of substrate of 0.80 eV, against a bar of 0.40 and 1.71 for predicting no change", "least_change_taken_as_resolved": "0.8 eV"}}, "failed": {"a barrier's change between two metals on one substrate": "an error of 0.44 eV, against a bar of 0.40 and 0.38 for predicting no change", "work of separation": "an error in a change of 1.04 J/m², against a bar of 0.45 and 0.54 for predicting no change"}}, "known_limit": "Against measurements of liquid metals on crystals with a gap, this method's works of separation did worse than predicting no change. They are those of ideal, clean faces, and can be many times the measured ones, above all on diamond, SiC and nitrides.", "warnings": ["Nothing tests how far the two crystals would react in time, or whether this interface could be grown. Other faces, endings or oxygen contents can give very different values."], "substrate": {"formula": "AlN", "space_group": "P6_3mc", "lattice_lengths_A": [3.102, 3.102, 4.972], "face": "(10-10)", "cells_in_the_ending": 1, "outer_planes_before_relaxing": "AlN, AlN at 0.9 Å, AlN at 2.7 Å", "on_the_relaxed_bare_face": "each element's outermost atom lies at a depth of 0.0 Å for N and 0.2 Å for Al", "hse06_gap_eV": 5.64, "r2scan_rvv10_gap_without_spin_orbit_coupling_eV": 4.88, "spin_orbit_coupling_included": false, "bare_ionisation_energy_eV": 6.85, "bare_electron_affinity_eV": 1.21}, "film": {"formula": "YB4", "space_group": "P4/mbm", "lattice_lengths_A": [7.096, 7.096, 4.013], "face": "(110)", "cells_in_the_ending": 1, "outer_planes_before_relaxing": "B, B₂ at 0.6 Å, YB₂ at 0.9 Å, B₄ at 1.6 Å", "on_the_relaxed_bare_face": "each element's outermost atom lies at a depth of 0.0 Å for B and 0.1 Å for Y", "note": "The lattice lengths are the unstrained crystal's, and the bare levels the strained film's.", "bare_work_function_eV": 4.47}, "fit": "2 cells of YB₄(110) on 5 of AlN(10-10), with [001] along [2-423], in 77.1 Å² and 260 atoms; the film is strained by −0.7% and −3.6% in the plane and +1.2% along its normal", "values": {"electron_barrier_eV": 2.71, "hole_barrier_eV": 2.93, "work_of_separation_J_per_m2": 2.43, "shortest_distance_across_A": 1.53, "interface_dipole_eV": 0.55}, "standard_errors": {}, "definitions": {"electron_barrier_eV": "The substrate's conduction edge less the Fermi level.", "hole_barrier_eV": "The Fermi level less the substrate's valence edge.", "work_of_separation_J_per_m2": "The energy to part the interface into two relaxed slabs, with the film still strained.", "shortest_distance_across_A": "The shortest distance between an atom of the substrate and one of the film.", "interface_dipole_eV": "How far joining raises the film's levels against the substrate's, from where a common vacuum level puts them."}, "search": ["the learned potential PET-MAD, with D3's dispersion, relaxed 32 placings of 2 pairs of endings, and has a work of separation of 2.57 J/m² for this one", "AlN ends, before relaxing and in one cell of its face, in AlN, AlN at 0.9 Å, AlN at 2.7 Å", "YB₄ ends, before relaxing and in one cell of its face, in B, B₂ at 0.6 Å, YB₂ at 0.9 Å, B₄ at 1.6 Å"], "other_endings": ["in the same DFT with YB₄ ending in Y₂B₂, B at 0.9 Å, B₂ at 1.4 Å, YB₂ at 1.8 Å, which ranks 0.55 J/m² behind: electron barrier 2.11 eV, hole barrier 3.53 eV, dipole −0.31 eV and work of separation 1.91 J/m², with a bare work function of 3.01 eV for YB₄ and B–N nearest across (its joined cell's furthest atom, of Al, moved 0.63 Å)"], "bonding": "shortest distance across 1.53 Å (B–N, the film's atom first); contacts within 1.17 times their covalent radii and 0.7 Å of both atoms' shortest: B–N 3.9 per nm² at 1.53–1.57 Å, B–Al 5.2 per nm² at 2.09–2.31 Å, Y–N 1.3 per nm² at 2.31 Å, Y–Al 1.3 per nm² at 2.96 Å", "structure": {"cell_A": [[-6.203, 4.972, 0.0], [-3.102, -9.944, 0.0], [0.0, 0.0, 46.08]], "symbols": "Al N Al N Al N Al N Al N Al N Al N Al N Al N Al N Al N Al N Al N Al N Al N Al N Al N Al N Al N Al N Al N Al N Al N Al N Al N Al N Al N Al N Al N Al N Al N Al N Al N Al N Al N Al N Al N Al N Al N Al N Al N Al N Al N Al N Al N Al N Al N Al N Al N Al N Al N Al N Al N Al N Al N Al N Al N Al N Al N Al N Al N Al N Al N Al N Al N Al N Al N Al N Al N Al N Y Y B B B B B B B Y B B B B Y B B B B B Y Y B B B B B B B Y B B B B Y B B B B B Y Y B B B B B B B Y B B B B Y B B B B B Y Y B B B B B B B Y B B B B Y B B B B B Y Y B B B B B B B Y B B B B Y B B B B B Y Y B B B B B B B Y B B B B Y B B B B B", "substrate_atoms": 140, "positions_from_the_learned_potential_A": [[-3.1, -0.13, 7.0], [-3.1, -1.88, 6.8], [-4.65, -2.47, 7.57], [-4.65, -4.37, 7.63], [-4.65, -0.02, 9.47], [-4.65, -1.91, 9.44], [-6.2, -2.48, 10.32], [-6.2, -4.39, 10.32], [-3.1, -0.01, 12.12], [-3.1, -1.91, 12.12], [-4.65, -2.49, 13.01], [-4.65, -4.39, 13.01], [-4.65, -0.01, 14.81], [-4.65, -1.91, 14.81], [-6.2, -2.49, 15.7], [-6.2, -4.39, 15.7], [-3.1, -0.01, 17.49], [-3.1, -1.91, 17.49], [-4.65, -2.49, 18.39], [-4.65, -4.39, 18.39], [-4.65, 0.0, 20.17], [-4.66, -1.9, 20.18], [-6.2, -2.5, 21.09], [-6.2, -4.39, 21.09], [-3.13, -0.02, 22.87], [-3.09, -1.89, 22.72], [-4.57, -2.47, 23.74], [-4.75, -4.42, 23.85], [-6.21, -5.11, 7.0], [-6.2, -6.86, 6.8], [-4.65, 2.5, 7.57], [-4.65, 0.6, 7.63], [-7.76, -4.99, 9.47], [-4.65, 3.06, 9.44], [-6.2, 2.49, 10.32], [-6.2, 0.59, 10.32], [-6.2, -4.98, 12.12], [-6.2, -6.88, 12.12], [-4.65, 2.48, 13.01], [-4.65, 0.58, 13.01], [-7.75, -4.98, 14.81], [-4.65, 3.07, 14.81], [-6.2, 2.48, 15.7], [-6.2, 0.58, 15.7], [-6.2, -4.98, 17.49], [-6.2, -6.88, 17.49], [-4.65, 2.48, 18.39], [-4.65, 0.58, 18.39], [-7.76, -4.98, 20.18], [-4.67, 3.07, 20.21], [-6.22, 2.47, 21.1], [-6.22, 0.57, 21.05], [-6.25, -4.98, 22.87], [-6.17, -6.87, 22.87], [-4.65, 2.39, 23.74], [-4.63, 0.58, 23.61], [-6.21, 4.84, 7.0], [-6.2, 3.09, 6.8], [-1.55, -2.47, 7.57], [-1.55, -4.37, 7.63], [-1.55, -0.02, 9.47], [-1.55, -1.91, 9.44], [-3.1, -2.48, 10.32], [-3.1, -4.39, 10.32], [-6.2, 4.96, 12.12], [-6.2, 3.07, 12.12], [-1.55, -2.49, 13.01], [-1.55, -4.39, 13.01], [-1.55, -0.01, 14.81], [-1.55, -1.91, 14.81], [-3.1, -2.49, 15.7], [-3.1, -4.39, 15.7], [-6.2, 4.96, 17.49], [-6.2, 3.07, 17.49], [-1.55, -2.49, 18.39], [-1.55, -4.39, 18.39], [-1.54, -0.02, 20.16], [-1.53, -1.91, 20.16], [-3.1, -2.5, 20.99], [-3.11, -4.39, 21.12], [-6.19, 4.94, 22.9], [-6.26, 3.08, 22.94], [-1.68, -2.47, 23.77], [-1.46, -4.34, 23.75], [-3.1, -5.11, 7.0], [-3.1, -6.86, 6.8], [-4.65, -7.44, 7.57], [-1.55, 0.6, 7.63], [-4.65, -4.99, 9.47], [-4.65, -6.88, 9.44], [-6.2, -7.45, 10.32], [-3.1, 0.59, 10.32], [-3.1, -4.98, 12.12], [-3.1, -6.88, 12.12], [-4.65, -7.47, 13.01], [-1.55, 0.58, 13.01], [-4.65, -4.98, 14.81], [-4.65, -6.88, 14.81], [-3.1, 2.48, 15.7], [-3.1, 0.58, 15.7], [-3.1, -4.98, 17.49], [-3.1, -6.88, 17.49], [-4.65, -7.47, 18.39], [-1.55, 0.58, 18.39], [-4.65, -4.97, 20.18], [-4.66, -6.87, 20.17], [-3.11, 2.47, 21.03], [-3.06, 0.59, 21.08], [-3.1, -4.95, 22.93], [-3.06, -6.81, 22.73], [-4.56, -7.52, 23.44], [-1.51, 0.64, 23.98], [-6.21, -0.13, 7.0], [-6.2, -1.88, 6.8], [-7.75, -2.47, 7.57], [-7.76, -4.37, 7.63], [-7.76, -0.02, 9.47], [-7.76, -1.91, 9.44], [-3.1, -7.45, 10.32], [-3.1, -9.36, 10.32], [-6.2, -0.01, 12.12], [-6.2, -1.91, 12.12], [-7.75, -2.49, 13.01], [-7.75, -4.39, 13.01], [-7.75, -0.01, 14.81], [-7.75, -1.91, 14.81], [-3.1, -7.47, 15.7], [-3.1, -9.36, 15.7], [-6.2, -0.01, 17.49], [-6.2, -1.91, 17.49], [-7.75, -2.49, 18.39], [-7.75, -4.39, 18.39], [-1.56, -4.98, 20.17], [-7.73, -1.91, 20.17], [-3.08, -7.46, 20.98], [-3.12, -9.36, 21.11], [-6.12, -0.02, 22.82], [-6.2, -1.92, 22.96], [-7.82, -2.48, 23.73], [-7.78, -4.34, 23.72], [-3.93, -5.61, 39.27], [-3.2, 1.47, 39.27], [-7.16, -0.19, 39.28], [-6.17, 1.02, 39.28], [-3.57, -8.28, 38.57], [-5.52, 1.78, 37.97], [-7.81, -0.95, 37.98], [-1.34, 0.62, 37.59], [-2.69, -7.25, 37.59], [-2.01, -3.31, 37.53], [-1.08, -0.95, 36.86], [-2.93, 0.54, 36.86], [-2.94, -5.68, 36.86], [-7.3, -2.19, 36.87], [-5.11, -7.04, 36.21], [-5.77, 1.48, 36.16], [-7.56, -0.64, 36.16], [-1.58, 0.32, 35.79], [-2.44, -6.94, 35.79], [-6.67, 0.42, 35.21], [-0.88, -1.94, 34.34], [-3.15, -4.68, 34.34], [-4.13, -8.94, 34.34], [-3.0, -7.63, 34.34], [-6.67, 0.41, 33.48], [-2.44, -6.94, 32.89], [-1.59, 0.31, 32.89], [-7.55, -0.63, 32.5], [-5.78, 1.46, 32.5], [-5.12, -7.04, 32.51], [-7.3, -2.19, 31.8], [-2.93, -5.68, 31.8], [-2.93, 0.54, 31.8], [-1.1, -0.95, 31.8], [-2.01, -3.31, 31.09], [-2.68, -7.24, 31.11], [-1.35, 0.61, 31.11], [-7.79, -0.93, 30.72], [-5.54, 1.76, 30.72], [-3.56, -8.28, 30.13], [-3.96, -5.67, 29.27], [-3.17, 1.51, 29.25], [-7.2, -0.27, 29.28], [-6.13, 1.07, 29.28], [-3.57, -8.24, 28.42], [-5.59, 1.74, 27.82], [-7.73, -0.97, 27.82], [-1.33, 0.7, 27.4], [-2.61, -7.27, 27.45], [-2.04, -3.27, 27.48], [-1.01, -0.82, 26.72], [-2.94, 0.56, 26.67], [-2.91, -5.72, 26.78], [-7.24, -2.22, 26.66], [-5.19, -7.01, 26.32], [-5.91, 1.57, 25.99], [-7.59, -0.66, 26.07], [-1.67, 0.31, 25.5], [-2.5, -6.97, 25.71], [-7.09, 0.6, 25.14], [-7.03, -3.13, 39.27], [-6.3, 3.96, 39.27], [-4.06, -2.67, 39.28], [-3.06, -1.46, 39.28], [-6.67, -5.79, 38.57], [-2.42, -0.7, 37.97], [-4.71, -3.44, 37.98], [-4.44, 3.11, 37.59], [-5.79, -4.76, 37.59], [-5.11, -0.83, 37.53], [-4.18, 1.54, 36.86], [-6.03, 3.03, 36.86], [-6.04, -3.19, 36.86], [-4.19, -4.68, 36.87], [-8.21, -4.56, 36.21], [-2.67, -1.01, 36.16], [-4.46, -3.13, 36.16], [-4.68, 2.8, 35.79], [-5.54, -4.46, 35.79], [-3.57, -2.07, 35.21], [-3.98, 0.55, 34.34], [-6.25, -2.2, 34.34], [-7.23, -6.45, 34.34], [-6.1, -5.14, 34.34], [-3.56, -2.07, 33.48], [-5.54, -4.45, 32.89], [-4.69, 2.8, 32.89], [-4.45, -3.12, 32.5], [-2.68, -1.03, 32.5], [-8.22, -4.55, 32.51], [-4.2, -4.68, 31.8], [-6.03, -3.19, 31.8], [-6.03, 3.02, 31.8], [-4.2, 1.53, 31.8], [-5.11, -0.83, 31.09], [-5.78, -4.76, 31.11], [-4.45, 3.1, 31.11], [-4.69, -3.42, 30.72], [-2.44, -0.73, 30.72], [-6.67, -5.8, 30.14], [-7.05, -3.2, 29.23], [-6.25, 4.04, 29.26], [-4.15, -2.72, 29.25], [-3.0, -1.37, 29.23], [-6.65, -5.84, 28.4], [-2.37, -0.63, 27.8], [-4.73, -3.47, 27.82], [-4.48, 3.05, 27.47], [-5.79, -4.76, 27.46], [-5.05, -0.88, 27.27], [-4.28, 1.49, 26.71], [-6.03, 3.08, 26.78], [-5.99, -3.28, 26.56], [-4.18, -4.73, 26.76], [-8.12, -4.59, 25.94], [-2.56, -0.99, 26.08], [-4.34, -3.14, 26.15], [-4.69, 2.82, 25.77], [-5.07, -4.39, 25.34], [-3.28, -2.21, 25.45]], "relaxed_positions_A": [[-3.1, -0.13, 7.0], [-3.1, -1.88, 6.8], [-4.65, -2.47, 7.57], [-4.65, -4.37, 7.63], [-4.65, -0.02, 9.47], [-4.65, -1.91, 9.44], [-6.2, -2.48, 10.32], [-6.2, -4.39, 10.32], [-3.1, -0.01, 12.12], [-3.1, -1.91, 12.12], [-4.65, -2.49, 13.01], [-4.65, -4.39, 13.01], [-4.65, -0.01, 14.81], [-4.65, -1.91, 14.81], [-6.2, -2.49, 15.7], [-6.2, -4.39, 15.7], [-3.1, -0.01, 17.49], [-3.1, -1.91, 17.49], [-4.65, -2.49, 18.39], [-4.65, -4.39, 18.39], [-4.64, 0.0, 20.19], [-4.67, -1.9, 20.17], [-6.2, -2.49, 21.11], [-6.2, -4.39, 21.1], [-3.12, 0.0, 22.89], [-3.09, -1.87, 22.72], [-4.57, -2.43, 23.77], [-4.76, -4.42, 23.9], [-6.21, -5.11, 7.0], [-6.2, -6.86, 6.8], [-4.65, 2.5, 7.57], [-4.65, 0.6, 7.63], [-7.76, -4.99, 9.47], [-4.65, 3.06, 9.44], [-6.2, 2.49, 10.32], [-6.2, 0.59, 10.32], [-6.2, -4.98, 12.12], [-6.2, -6.88, 12.12], [-4.65, 2.48, 13.01], [-4.65, 0.58, 13.01], [-7.75, -4.98, 14.81], [-4.65, 3.07, 14.81], [-6.2, 2.48, 15.7], [-6.2, 0.58, 15.7], [-6.2, -4.98, 17.49], [-6.2, -6.88, 17.49], [-4.65, 2.48, 18.39], [-4.65, 0.58, 18.39], [-7.76, -4.98, 20.2], [-4.67, 3.07, 20.21], [-6.23, 2.47, 21.12], [-6.22, 0.58, 21.04], [-6.26, -4.97, 22.9], [-6.16, -6.86, 22.86], [-4.64, 2.42, 23.74], [-4.64, 0.62, 23.56], [-6.21, 4.84, 7.0], [-6.2, 3.09, 6.8], [-1.55, -2.47, 7.57], [-1.55, -4.37, 7.63], [-1.55, -0.02, 9.47], [-1.55, -1.91, 9.44], [-3.1, -2.48, 10.32], [-3.1, -4.39, 10.32], [-6.2, 4.96, 12.12], [-6.2, 3.07, 12.12], [-1.55, -2.49, 13.01], [-1.55, -4.39, 13.01], [-1.55, -0.01, 14.81], [-1.55, -1.91, 14.81], [-3.1, -2.49, 15.7], [-3.1, -4.39, 15.7], [-6.2, 4.96, 17.49], [-6.2, 3.07, 17.49], [-1.55, -2.49, 18.39], [-1.55, -4.39, 18.39], [-1.54, -0.02, 20.17], [-1.53, -1.91, 20.16], [-3.1, -2.5, 21.01], [-3.11, -4.39, 21.13], [-6.2, 4.95, 22.93], [-6.27, 3.1, 22.95], [-1.69, -2.49, 23.8], [-1.46, -4.35, 23.74], [-3.1, -5.11, 7.0], [-3.1, -6.86, 6.8], [-4.65, -7.44, 7.57], [-1.55, 0.6, 7.63], [-4.65, -4.99, 9.47], [-4.65, -6.88, 9.44], [-6.2, -7.45, 10.32], [-3.1, 0.59, 10.32], [-3.1, -4.98, 12.12], [-3.1, -6.88, 12.12], [-4.65, -7.47, 13.01], [-1.55, 0.58, 13.01], [-4.65, -4.98, 14.81], [-4.65, -6.88, 14.81], [-3.1, 2.48, 15.7], [-3.1, 0.58, 15.7], [-3.1, -4.98, 17.49], [-3.1, -6.88, 17.49], [-4.65, -7.47, 18.39], [-1.55, 0.58, 18.39], [-4.65, -4.97, 20.2], [-4.66, -6.87, 20.16], [-3.1, 2.47, 21.06], [-3.05, 0.59, 21.07], [-3.1, -4.96, 22.97], [-3.07, -6.82, 22.74], [-4.55, -7.46, 23.56], [-1.52, 0.65, 24.0], [-6.21, -0.13, 7.0], [-6.2, -1.88, 6.8], [-7.75, -2.47, 7.57], [-7.76, -4.37, 7.63], [-7.76, -0.02, 9.47], [-7.76, -1.91, 9.44], [-3.1, -7.45, 10.32], [-3.1, -9.36, 10.32], [-6.2, -0.01, 12.12], [-6.2, -1.91, 12.12], [-7.75, -2.49, 13.01], [-7.75, -4.39, 13.01], [-7.75, -0.01, 14.81], [-7.75, -1.91, 14.81], [-3.1, -7.47, 15.7], [-3.1, -9.36, 15.7], [-6.2, -0.01, 17.49], [-6.2, -1.91, 17.49], [-7.75, -2.49, 18.39], [-7.75, -4.39, 18.39], [-1.56, -4.98, 20.18], [-7.73, -1.91, 20.17], [-3.09, -7.46, 21.0], [-3.12, -9.36, 21.12], [-6.13, -0.01, 22.83], [-6.2, -1.91, 22.95], [-7.82, -2.49, 23.74], [-7.78, -4.35, 23.75], [-3.93, -5.61, 39.32], [-3.21, 1.48, 39.31], [-7.17, -0.19, 39.32], [-6.17, 1.03, 39.33], [-3.57, -8.28, 38.62], [-5.52, 1.79, 38.02], [-7.82, -0.95, 38.02], [-1.34, 0.62, 37.64], [-2.69, -7.24, 37.64], [-2.02, -3.31, 37.57], [-1.09, -0.94, 36.91], [-2.93, 0.54, 36.91], [-2.94, -5.68, 36.91], [-7.3, -2.19, 36.91], [-5.12, -7.04, 36.25], [-5.77, 1.48, 36.2], [-7.57, -0.64, 36.21], [-1.59, 0.32, 35.84], [-2.45, -6.94, 35.84], [-6.67, 0.42, 35.26], [-0.88, -1.93, 34.39], [-3.16, -4.68, 34.39], [-4.13, -8.94, 34.39], [-3.01, -7.63, 34.39], [-6.67, 0.42, 33.53], [-2.44, -6.94, 32.93], [-1.59, 0.32, 32.93], [-7.56, -0.63, 32.55], [-5.78, 1.46, 32.55], [-5.12, -7.04, 32.56], [-7.3, -2.19, 31.85], [-2.93, -5.67, 31.85], [-2.93, 0.54, 31.85], [-1.1, -0.95, 31.85], [-2.02, -3.31, 31.14], [-2.68, -7.24, 31.15], [-1.36, 0.62, 31.16], [-7.8, -0.93, 30.77], [-5.54, 1.76, 30.77], [-3.57, -8.28, 30.18], [-3.97, -5.67, 29.34], [-3.16, 1.52, 29.33], [-7.21, -0.26, 29.31], [-6.14, 1.08, 29.32], [-3.56, -8.25, 28.45], [-5.6, 1.75, 27.85], [-7.74, -0.97, 27.85], [-1.34, 0.69, 27.44], [-2.61, -7.26, 27.49], [-2.06, -3.27, 27.51], [-1.04, -0.83, 26.71], [-2.96, 0.57, 26.7], [-2.91, -5.71, 26.81], [-7.25, -2.2, 26.67], [-5.19, -7.03, 26.42], [-5.91, 1.56, 26.0], [-7.6, -0.64, 26.09], [-1.68, 0.31, 25.51], [-2.52, -6.97, 25.73], [-7.06, 0.58, 25.15], [-7.03, -3.12, 39.32], [-6.31, 3.96, 39.31], [-4.07, -2.67, 39.32], [-3.07, -1.46, 39.33], [-6.68, -5.79, 38.62], [-2.42, -0.7, 38.02], [-4.72, -3.43, 38.02], [-4.44, 3.11, 37.64], [-5.8, -4.76, 37.64], [-5.12, -0.82, 37.57], [-4.19, 1.54, 36.91], [-6.04, 3.03, 36.91], [-6.05, -3.19, 36.91], [-4.2, -4.68, 36.91], [-8.22, -4.55, 36.25], [-2.67, -1.01, 36.2], [-4.46, -3.13, 36.21], [-4.69, 2.81, 35.84], [-5.55, -4.46, 35.84], [-3.57, -2.07, 35.26], [-3.99, 0.55, 34.39], [-6.26, -2.19, 34.39], [-7.23, -6.45, 34.39], [-6.11, -5.14, 34.39], [-3.57, -2.07, 33.53], [-5.54, -4.45, 32.93], [-4.7, 2.8, 32.93], [-4.46, -3.11, 32.55], [-2.68, -1.02, 32.55], [-8.22, -4.55, 32.56], [-4.2, -4.68, 31.85], [-6.03, -3.19, 31.85], [-6.04, 3.03, 31.85], [-4.2, 1.54, 31.85], [-5.12, -0.82, 31.14], [-5.78, -4.75, 31.15], [-4.46, 3.1, 31.16], [-4.7, -3.41, 30.77], [-2.44, -0.72, 30.77], [-6.68, -5.79, 30.17], [-7.06, -3.19, 29.32], [-6.28, 4.04, 29.33], [-4.16, -2.72, 29.29], [-3.0, -1.38, 29.28], [-6.68, -5.83, 28.43], [-2.37, -0.63, 27.82], [-4.75, -3.47, 27.85], [-4.51, 3.05, 27.5], [-5.8, -4.76, 27.46], [-5.05, -0.88, 27.39], [-4.3, 1.49, 26.74], [-6.06, 3.06, 26.78], [-5.99, -3.25, 26.56], [-4.18, -4.73, 26.79], [-8.15, -4.58, 26.02], [-2.62, -0.97, 26.11], [-4.32, -3.13, 26.21], [-4.69, 2.82, 25.79], [-5.11, -4.37, 25.4], [-3.28, -2.21, 25.44]], "largest_force_eV_per_A": 0.017}, "run_times": ["structure search with the learned potential PET-MAD and D3 (260 atoms): 739 s on 16 vCPUs (AMD EPYC).", "r²SCAN+rVV10 potentials and edges of a bulk crystal in our DFT code (4 atoms): 4 s on 16 vCPUs (AMD EPYC).", "HSE06 band edges of a bulk crystal in our DFT code (4 atoms): 8 s on 16 vCPUs (Intel Xeon).", "r²SCAN+rVV10 relaxation of a slab in our DFT code, 5 runs (120 to 260 atoms): 55 to 845 s each on 16 vCPUs (AMD EPYC, Intel Xeon).", "r²SCAN+rVV10 single point of a slab in our DFT code, 5 runs (120 to 260 atoms): 111 to 406 s each on 16 vCPUs (AMD EPYC, Intel Xeon)."]}